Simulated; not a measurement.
{"series": "Thermal ALD on Rh(111) from RhCl3", "what_changes": "the co-reactant", "about": "These values are gathered from the members' own records, and the series may have further members that aren't given here. A pair of members is compared in the methods that have both. The methods disagree on it if two put it in opposite orders, each by more than any stated margin, and it's otherwise too close to tell if one is within that margin. Signs are counted likewise. A percentage is null where the mean size is within the margin. Agreement between methods doesn't show that they're right.", "quantities": [{"quantity": "the lowest temperature at which the film grows, limited or not, in K", "methods_and_checks": ["Our own mean-field simulations of thermal ALD on one face of the film, every 25 °C from 50 to 650 °C, with rate constants from plane-wave DFT: rev-vdW-DF2's structures and vibrations, and each functional's single points. Doses are 10 Pa of the precursor for 2 s and 100 Pa of each co-reactant for 10 s. optB88-vdW is close kin to rev-vdW-DF2, and RPBE has no dispersion, which can give a molecule a false barrier to landing. The model has only the film's own surface and buries free carbon only where a quantity says so, so it can miss the decomposition that ends a real window. It assumes that by-products never return, so that an uphill cycle can run, that a dose of Si or B limits itself, and that just one layer of a compound film can react in a cycle, and mixes freely. It also assumes that H and a co-reactant's own species don't crowd the precursor's, though in DFT's layers they do. Many windows rest on that, so a note gives rev-vdW-DF2's value with shared crowding where it differs. Each cycle has its own list of steps, whose choice can change a carbon-bearing precursor's growth hundreds of times, and decide whether there is any. A full layer can jam, since a step's products need their whole size in it, which can give a false lack of growth. Growth can be very sensitive to those sizes: making one residue 7% smaller cut one cycle's a hundredfold, and giving fragments that differ only in H their own sizes, in place of one, moved some onsets by over 200 K, in several functionals alike. Growth counts as the film's where it's near its composition, the precursor doesn't go on depositing with its residues, and no one foreign solid stays favoured, with over one atom a nm² of its foreign elements on the face, through all the doses (in unlimited growth, the precursor's) of the last cycle, or of most of the last ones where they swing. One usually is after some dose, so a real film may be impure. Growth doesn't count as self-limited where a longer dose of the precursor, or of a co-reactant with Al or Zn, was found to raise the deposit steeply, to several layers. All four functionals put every checked deposition from a halide, a carbonyl or RuO4 too far uphill, by about half of its enthalpy's mean size, so a lack of growth, or etching, may be false even where they agree. This model missed our pass mark against published processes (70% of each outcome right, and temperatures within 50 K, better than guessing their median and 75% in order). So did an earlier version, whose cases guided its changes. It ran at its own doses, on flat faces, and is fitted to no case, but wasn't built blind to any. Growth counted, self-limited or not, at any temperature that the paper tried, unless one foreign solid stayed favoured. The figures are rev-vdW-DF2's. Its new cases are too few for a pass. Of 6 processes that grew the metal, it grew it in 3, but all of those are just old cases with one more dose. In 6 that grew an oxide or a nitride, it grew no metal, but nothing else either. For 7 precursors, its temperatures of decomposition were a mean 219 K from the published ones (42% of the absolute temperature; +162 K with its sign), or 120 K (23%; +40 K) if their carbon can become graphite, against 85 K for guessing their median. Many of the published ones are only upper bounds, and one is disputed. On the old cases, which are no test of the changes, it grew the metal in 19 of the 24 that did (RPBE in 4, and rev-vdW-DF2 in 2 if every adsorbate crowds every other), and wrongly in 3 of the 11 that didn't. It was off by 78 K (16%; +58 K) in 18 lowest reported temperatures of growth, against 47 K for guessing, and by 267 K (50%; +255 K) in 8 of decomposition, or 126 K (24%; +37 K) with graphite, against 86 K. Temperatures outside 50 to 650 °C count as those ends, and without graphite 9 of the 15 precursors didn't decompose below 650 °C. Most of the processes that grew the metal burn the ligands of Ru, Rh or Ir, and none confirms the model's growth from a chloride, or of a silicide or an aluminide. The model also missed our pass mark on published processes for Co, Cu, Ni, Pt, W and four nitrides, with no silicide or aluminide among them. They were listed beforehand, but the model was then changed after runs on closely related cycles, and a few weren't calculated. In rev-vdW-DF2 it grew the metal in 13 of 15 that did (7 if every adsorbate crowds every other, and 4 in RPBE), though two of those were only a Cu precursor's own decomposition. The count stayed at 13 until more of nitrogen's steps were added, which made it 14, but that came after these results had been seen, so the gain is no test. It grew the metal in just 2 of 12 more that had been set aside as poorer tests. It grew a conducting nitride in 2 of 10 that did, and only from 450 °C. Of 28 that gave an oxide, another nitride or nothing, it wrongly grew the conductor in 11 (4 with that crowding), and nothing in 14. With O₂ or O₃ as the only co-reactant, all 12 processes of Co, Cu, Ni and W really gave oxides, but it gave the metal in 7. It was off by a mean 122 K (23% of the absolute temperature; +89 K with its sign) in 11 lowest reported temperatures of growth, most of all on the nitrides, against 79 K for guessing their median. In 11 temperatures of decomposition, many only bounds and none on Cu or Ni, it was off by 264 K (51%; +264 K), or 135 K (26%; +84 K) with graphite, against 66 K. Those figures count as 650 °C the 2 that didn't grow below that, and the 7 that didn't decompose (1 with graphite)."], "members": [{"member": "(CH3)2NNH2", "note": "None up to 923 K in rev-vdW-DF2, r²SCAN+rVV10 and optB88-vdW. With shared crowding, 498 K. The cycles already deposit from 498 K in rev-vdW-DF2 (solid C), 548 K in r²SCAN+rVV10 (solid C) and 523 K in optB88-vdW (solid C), and only the favouring of that solid keeps this from counting. How much of it would form wasn't calculated. In rev-vdW-DF2, if it is as volatile as RhI3, RhCl3's dose is over 10,000 times its vapour pressure at 50 to 575 °C, so it would probably just condense there. The model doesn't let it, so any growth there may be false. Growth counts as self-limited at 300 °C in r²SCAN+rVV10, though it's unlimited at a lower temperature. Only thresholds tell the two apart, so it may still rise in step with the dose.", "RPBE": 423.0}, {"member": "(CH3)3CNH2", "note": "In rev-vdW-DF2, if it is as volatile as RhI3, RhCl3's dose is over 10,000 times its vapour pressure at 50 to 575 °C, so it would probably just condense there. The model doesn't let it, so any growth there may be false.", "rev-vdW-DF2": 498.0, "r²SCAN+rVV10": 548.0, "optB88-vdW": 523.0, "RPBE": 423.0}, {"member": "Al(CH3)3", "note": "None up to 923 K in RPBE. The cycles already deposit from 423 K in rev-vdW-DF2 (solid C), 423 K in r²SCAN+rVV10 (solid C), 398 K in optB88-vdW (solid C) and 323 K in RPBE (solid C), and only the favouring of that solid keeps this from counting. How much of it would form wasn't calculated. At 275 °C rev-vdW-DF2 favours solid C after Al(CH3)3, by 1.16 eV an atom. The model keeps such atoms on top, for another dose to remove, so a real film may be less pure, or that solid. AlCl leaves as fast as its vapour pressure in the model allows at 300 to 400 °C in r²SCAN+rVV10. That rate is an upper bound, and the pressure can be several powers of ten off, so any etching, onset or end of growth there is unsure. In rev-vdW-DF2, if it is as volatile as RhI3, RhCl3's dose is over 10,000 times its vapour pressure at 50 to 575 °C, so it would probably just condense there. The model doesn't let it, so any growth there may be false. Such swings need the model's uniform layer, and may not be real. Near or below the simulated amounts of CHC*, DFT's layers rebuild the face or react, so their saturation is unsure, and a real face may go on reacting.", "rev-vdW-DF2": 498.0, "r²SCAN+rVV10": 523.0, "optB88-vdW": 498.0}, {"member": "AlH3(N(CH3)3)", "note": "None up to 923 K in rev-vdW-DF2, r²SCAN+rVV10 and optB88-vdW. With shared crowding, 573 K. The cycles already deposit from 348 K in rev-vdW-DF2 (solid C), 398 K in r²SCAN+rVV10 (solid C), 348 K in optB88-vdW (solid C) and 373 K in RPBE (solid RhAl), and only the favouring of that solid keeps this from counting. How much of it would form wasn't calculated. No calculated solid limits how fast AlHCl2 can leave, so that volatility is assumed. That rate is an upper bound, and the pressure can be several powers of ten off, so any etching, onset or end of growth there is unsure. In rev-vdW-DF2, if it is as volatile as RhI3, RhCl3's dose is over 10,000 times its vapour pressure at 50 to 575 °C, so it would probably just condense there. The model doesn't let it, so any growth there may be false. At 75 and 175 to 200 °C in rev-vdW-DF2; 300 to 325 °C in r²SCAN+rVV10; 50, 100 and 150 to 175 °C in optB88-vdW the cycles don't settle, but swing, and their mean is given. Such swings need the model's uniform layer, and may not be real. Near or below the simulated amounts of AlCl*, DFT's layers rebuild the face or react, so their saturation is unsure, and a real face may go on reacting.", "RPBE": 423.0}, {"member": "B2H6", "note": "Perhaps lower in RPBE. With shared crowding, 573 K. The cycles already deposit from 373 K in rev-vdW-DF2 (solid Rh5B4) and 398 K in r²SCAN+rVV10 (solid Rh5B4), and only the favouring of that solid keeps this from counting. How much of it would form wasn't calculated. The model keeps such atoms on top, for another dose to remove, so a real film may be less pure, or that solid. In rev-vdW-DF2, if it is as volatile as RhI3, RhCl3's dose is over 10,000 times its vapour pressure at 50 to 575 °C, so it would probably just condense there. The model doesn't let it, so any growth there may be false. Such swings need the model's uniform layer, and may not be real. Near or below the simulated amounts of B*, DFT's layers rebuild the face or react, so their saturation is unsure, and a real face may go on reacting.", "rev-vdW-DF2": 398.0, "r²SCAN+rVV10": 498.0, "optB88-vdW": 373.0, "RPBE": 323.0}, {"member": "CH3CH(CH3)OH", "note": "In rev-vdW-DF2, if it is as volatile as RhI3, RhCl3's dose is over 10,000 times its vapour pressure at 50 to 575 °C, so it would probably just condense there. The model doesn't let it, so any growth there may be false.", "rev-vdW-DF2": 498.0, "r²SCAN+rVV10": 548.0, "optB88-vdW": 523.0, "RPBE": 423.0}, {"member": "CH3CH2I and then H2", "note": "Perhaps lower in RPBE. With shared crowding, 448 K. In rev-vdW-DF2, if it is as volatile as RhI3, RhCl3's dose is over 10,000 times its vapour pressure at 50 to 575 °C, so it would probably just condense there. The model doesn't let it, so any growth there may be false.", "rev-vdW-DF2": 398.0, "r²SCAN+rVV10": 423.0, "optB88-vdW": 373.0, "RPBE": 323.0}, {"member": "CH3CH2OH", "note": "In rev-vdW-DF2, if it is as volatile as RhI3, RhCl3's dose is over 10,000 times its vapour pressure at 50 to 575 °C, so it would probably just condense there. The model doesn't let it, so any growth there may be false.", "rev-vdW-DF2": 498.0, "r²SCAN+rVV10": 548.0, "optB88-vdW": 523.0, "RPBE": 423.0}, {"member": "CH3OH", "note": "In rev-vdW-DF2, if it is as volatile as RhI3, RhCl3's dose is over 10,000 times its vapour pressure at 50 to 575 °C, so it would probably just condense there. The model doesn't let it, so any growth there may be false.", "rev-vdW-DF2": 498.0, "r²SCAN+rVV10": 548.0, "optB88-vdW": 523.0, "RPBE": 423.0}, {"member": "H2", "note": "Perhaps lower in RPBE. With shared crowding, 448 K. In rev-vdW-DF2, if it is as volatile as RhI3, RhCl3's dose is over 10,000 times its vapour pressure at 50 to 575 °C, so it would probably just condense there. The model doesn't let it, so any growth there may be false.", "rev-vdW-DF2": 398.0, "r²SCAN+rVV10": 423.0, "optB88-vdW": 373.0, "RPBE": 323.0}, {"member": "H2O", "note": "With shared crowding, 498 K. The cycles already deposit from 498 K in rev-vdW-DF2 (solid RhO2), 648 K in r²SCAN+rVV10 (solid Rh2O3) and 598 K in optB88-vdW (solid RhO2), and only the favouring of that solid keeps this from counting. How much of it would form wasn't calculated. In rev-vdW-DF2, if it is as volatile as RhI3, RhCl3's dose is over 10,000 times its vapour pressure at 50 to 575 °C, so it would probably just condense there. The model doesn't let it, so any growth there may be false. ", "rev-vdW-DF2": 798.0, "r²SCAN+rVV10": 898.0, "optB88-vdW": 798.0, "RPBE": 423.0}, {"member": "HCHO", "note": "With shared crowding, 498 K. The model keeps such atoms on top, for another dose to remove, so a real film may be less pure, or that solid. In rev-vdW-DF2, if it is as volatile as RhI3, RhCl3's dose is over 10,000 times its vapour pressure at 50 to 575 °C, so it would probably just condense there. The model doesn't let it, so any growth there may be false.", "rev-vdW-DF2": 448.0, "r²SCAN+rVV10": 473.0, "optB88-vdW": 448.0, "RPBE": 398.0}, {"member": "HCOOH", "note": "With shared crowding, 498 K. In rev-vdW-DF2, if it is as volatile as RhI3, RhCl3's dose is over 10,000 times its vapour pressure at 50 to 575 °C, so it would probably just condense there. The model doesn't let it, so any growth there may be false.", "rev-vdW-DF2": 473.0, "r²SCAN+rVV10": 473.0, "optB88-vdW": 473.0, "RPBE": 423.0}, {"member": "HI and then H2", "note": "Perhaps lower in RPBE. With shared crowding, 423 K. In rev-vdW-DF2, if it is as volatile as RhI3, RhCl3's dose is over 10,000 times its vapour pressure at 50 to 575 °C, so it would probably just condense there. The model doesn't let it, so any growth there may be false.", "rev-vdW-DF2": 373.0, "r²SCAN+rVV10": 398.0, "optB88-vdW": 373.0, "RPBE": 323.0}, {"member": "N2H4", "note": "With shared crowding, 498 K. In rev-vdW-DF2, if it is as volatile as RhI3, RhCl3's dose is over 10,000 times its vapour pressure at 50 to 575 °C, so it would probably just condense there. The model doesn't let it, so any growth there may be false.", "rev-vdW-DF2": 448.0, "r²SCAN+rVV10": 473.0, "optB88-vdW": 473.0, "RPBE": 423.0}, {"member": "NH3", "note": "Its outcome depends on steps whose tops weren't found. In rev-vdW-DF2, if it is as volatile as RhI3, RhCl3's dose is over 10,000 times its vapour pressure at 50 to 575 °C, so it would probably just condense there. The model doesn't let it, so any growth there may be false.", "rev-vdW-DF2": 498.0, "r²SCAN+rVV10": 548.0, "optB88-vdW": 523.0, "RPBE": 423.0}, {"member": "NH3 and then H2", "note": "Perhaps lower in RPBE. With shared crowding, 448 K. In rev-vdW-DF2, if it is as volatile as RhI3, RhCl3's dose is over 10,000 times its vapour pressure at 50 to 575 °C, so it would probably just condense there. The model doesn't let it, so any growth there may be false.", "rev-vdW-DF2": 398.0, "r²SCAN+rVV10": 423.0, "optB88-vdW": 373.0, "RPBE": 323.0}, {"member": "O2", "note": "The cycles already deposit from 648 K in rev-vdW-DF2 (solid RhO2), 698 K in r²SCAN+rVV10 (solid RhO2), 648 K in optB88-vdW (solid RhO2) and 598 K in RPBE (solid RhO2), and only the favouring of that solid keeps this from counting. How much of it would form wasn't calculated. RhO2 leaves as fast as its vapour pressure in the model allows at 350 to 400 °C in RPBE. That rate is an upper bound, and the pressure can be several powers of ten off, so any etching, onset or end of growth there is unsure. In rev-vdW-DF2, if it is as volatile as RhI3, RhCl3's dose is over 10,000 times its vapour pressure at 50 to 575 °C, so it would probably just condense there. The model doesn't let it, so any growth there may be false.", "rev-vdW-DF2": 798.0, "r²SCAN+rVV10": 898.0, "optB88-vdW": 798.0, "RPBE": 623.0}, {"member": "O2 and then CH3OH", "note": "None up to 923 K in r²SCAN+rVV10. With shared crowding, 723 K. The cycles already deposit from 623 K in rev-vdW-DF2 (solid RhO2), 673 K in r²SCAN+rVV10 (solid RhO2) and 623 K in optB88-vdW (solid RhO2), and only the favouring of that solid keeps this from counting. How much of it would form wasn't calculated. RhO2 leaves as fast as its vapour pressure in the model allows at 350 to 400 °C in RPBE. That rate is an upper bound, and the pressure can be several powers of ten off, so any etching, onset or end of growth there is unsure. In rev-vdW-DF2, if it is as volatile as RhI3, RhCl3's dose is over 10,000 times its vapour pressure at 50 to 575 °C, so it would probably just condense there. The model doesn't let it, so any growth there may be false.", "rev-vdW-DF2": 698.0, "optB88-vdW": 698.0, "RPBE": 598.0}, {"member": "O2 and then H2", "note": "Perhaps lower in RPBE. With shared crowding, 373 K. At 175 °C rev-vdW-DF2 favours solid RhO2 after O2, by 0.36 eV an atom. The model keeps such atoms on top, for another dose to remove, so a real film may be less pure, or that solid. RhO2 leaves as fast as its vapour pressure in the model allows at 350 to 400 °C in RPBE. That rate is an upper bound, and the pressure can be several powers of ten off, so any etching, onset or end of growth there is unsure. In rev-vdW-DF2, if it is as volatile as RhI3, RhCl3's dose is over 10,000 times its vapour pressure at 50 to 575 °C, so it would probably just condense there. The model doesn't let it, so any growth there may be false.", "rev-vdW-DF2": 348.0, "r²SCAN+rVV10": 423.0, "optB88-vdW": 398.0, "RPBE": 323.0}, {"member": "O2 and then NH3", "note": "With shared crowding, 673 K. The cycles already deposit from 548 K in rev-vdW-DF2 (solid RhO2), 598 K in r²SCAN+rVV10 (solid Rh2O3), 548 K in optB88-vdW (solid RhO2) and 573 K in RPBE (solid RhO2), and only the favouring of that solid keeps this from counting. How much of it would form wasn't calculated. RhO2 leaves as fast as its vapour pressure in the model allows at 350 to 400 °C in RPBE. That rate is an upper bound, and the pressure can be several powers of ten off, so any etching, onset or end of growth there is unsure. In rev-vdW-DF2, if it is as volatile as RhI3, RhCl3's dose is over 10,000 times its vapour pressure at 50 to 575 °C, so it would probably just condense there. The model doesn't let it, so any growth there may be false.", "rev-vdW-DF2": 748.0, "r²SCAN+rVV10": 723.0, "optB88-vdW": 748.0, "RPBE": 598.0}, {"member": "Si2H6", "note": "With shared crowding, none. The cycles already deposit from 348 K in rev-vdW-DF2 (solid RhSi), 398 K in r²SCAN+rVV10 (solid RhSi), 323 K in optB88-vdW (solid RhSi) and 323 K in RPBE (solid RhSi), and only the favouring of that solid keeps this from counting. How much of it would form wasn't calculated. At 325 °C rev-vdW-DF2 favours solid Rh3Si4 after Si2H6, by 1.53 eV an atom. The model keeps such atoms on top, for another dose to remove, so a real film may be less pure, or that solid. In rev-vdW-DF2, if it is as volatile as RhI3, RhCl3's dose is over 10,000 times its vapour pressure at 50 to 575 °C, so it would probably just condense there. The model doesn't let it, so any growth there may be false. At 75 °C in rev-vdW-DF2; 100 °C in r²SCAN+rVV10; 50 °C in optB88-vdW the cycles don't settle, but swing, and their mean is given. Such swings need the model's uniform layer, and may not be real.", "rev-vdW-DF2": 573.0, "r²SCAN+rVV10": 623.0, "optB88-vdW": 548.0, "RPBE": 473.0}, {"member": "SiH4", "note": "With shared crowding, none. The cycles already deposit from 348 K in rev-vdW-DF2 (solid RhSi), 398 K in r²SCAN+rVV10 (solid RhSi), 323 K in optB88-vdW (solid RhSi) and 323 K in RPBE (solid RhSi), and only the favouring of that solid keeps this from counting. How much of it would form wasn't calculated. At 325 °C rev-vdW-DF2 favours solid Si after SiH4, by 2.39 eV an atom. The model keeps such atoms on top, for another dose to remove, so a real film may be less pure, or that solid. In rev-vdW-DF2, if it is as volatile as RhI3, RhCl3's dose is over 10,000 times its vapour pressure at 50 to 575 °C, so it would probably just condense there. The model doesn't let it, so any growth there may be false. At 50 °C in optB88-vdW the cycles don't settle, but swing, and their mean is given. Such swings need the model's uniform layer, and may not be real.", "rev-vdW-DF2": 573.0, "r²SCAN+rVV10": 623.0, "optB88-vdW": 548.0, "RPBE": 473.0}, {"member": "Zn(C2H5)2", "note": "None up to 923 K in r²SCAN+rVV10 and RPBE. With shared crowding, 498 K. The cycles already deposit from 398 K in rev-vdW-DF2 (solid C), 923 K in r²SCAN+rVV10 (solid C), 423 K in optB88-vdW (solid C) and 323 K in RPBE (solid C), and only the favouring of that solid keeps this from counting. How much of it would form wasn't calculated. The model keeps such atoms on top, for another dose to remove, so a real film may be less pure, or that solid. That rate is an upper bound, and the pressure can be several powers of ten off, so any etching, onset or end of growth there is unsure. In rev-vdW-DF2, if it is as volatile as RhI3, RhCl3's dose is over 10,000 times its vapour pressure at 50 to 575 °C, so it would probably just condense there. The model doesn't let it, so any growth there may be false. At 75 °C in rev-vdW-DF2; 100 °C in r²SCAN+rVV10 the cycles don't settle, but swing, and their mean is given. Such swings need the model's uniform layer, and may not be real. Near or below the simulated amounts of CHC*, DFT's layers rebuild the face or react, so their saturation is unsure, and a real face may go on reacting.", "rev-vdW-DF2": 473.0, "optB88-vdW": 498.0}, {"member": "chd", "note": "None up to 923 K in r²SCAN+rVV10. The cycles already deposit from 698 K in r²SCAN+rVV10 (solid C), and only the favouring of that solid keeps this from counting. How much of it would form wasn't calculated. In rev-vdW-DF2, if it is as volatile as RhI3, RhCl3's dose is over 10,000 times its vapour pressure at 50 to 575 °C, so it would probably just condense there. The model doesn't let it, so any growth there may be false. ", "rev-vdW-DF2": 498.0, "optB88-vdW": 523.0, "RPBE": 423.0}], "agreement": {"margin": 25.0, "all methods but RPBE": {"on_each_member's_sign": {"agree": 23, "disagree": 0}, "on_each_pair's_order": {"agree": 178, "disagree": 0}}, "all methods": {"on_each_member's_sign": {"agree": 23, "disagree": 0}, "on_each_pair's_order": {"agree": 150, "disagree": 4, "too_close_to_tell": 99}}, "optB88-vdW against rev-vdW-DF2": {"on_each_member's_sign": {"agree": 23, "disagree": 0}, "on_each_pair's_order": {"agree": 182, "disagree": 0, "too_close_to_tell": 71}, "mean_difference": 4.35, "mean_absolute_difference_as_percent_of_the_mean_size": 3.4, "mean_absolute_difference_in_changes_between_members_as_percent_of_their_mean_size": 17.8}, "r²SCAN+rVV10 against rev-vdW-DF2": {"on_each_member's_sign": {"agree": 20, "disagree": 0}, "on_each_pair's_order": {"agree": 146, "disagree": 0, "too_close_to_tell": 44}, "mean_difference": 43.8, "mean_absolute_difference_as_percent_of_the_mean_size": 9.1, "mean_absolute_difference_in_changes_between_members_as_percent_of_their_mean_size": 25.1}, "RPBE against rev-vdW-DF2": {"on_each_member's_sign": {"agree": 21, "disagree": 0}, "on_each_pair's_order": {"agree": 141, "disagree": 4, "too_close_to_tell": 65}, "mean_difference": -92.9, "mean_absolute_difference_as_percent_of_the_mean_size": 18.0, "mean_absolute_difference_in_changes_between_members_as_percent_of_their_mean_size": 41.3}}}, {"quantity": "the width of the film's window of self-limited growth up to 400 °C, in K (25 for each temperature in it)", "methods_and_checks": ["Our own mean-field simulations of thermal ALD on one face of the film, every 25 °C from 50 to 650 °C, with rate constants from plane-wave DFT: rev-vdW-DF2's structures and vibrations, and each functional's single points. Doses are 10 Pa of the precursor for 2 s and 100 Pa of each co-reactant for 10 s. optB88-vdW is close kin to rev-vdW-DF2, and RPBE has no dispersion, which can give a molecule a false barrier to landing. The model has only the film's own surface and buries free carbon only where a quantity says so, so it can miss the decomposition that ends a real window. It assumes that by-products never return, so that an uphill cycle can run, that a dose of Si or B limits itself, and that just one layer of a compound film can react in a cycle, and mixes freely. It also assumes that H and a co-reactant's own species don't crowd the precursor's, though in DFT's layers they do. Many windows rest on that, so a note gives rev-vdW-DF2's value with shared crowding where it differs. Each cycle has its own list of steps, whose choice can change a carbon-bearing precursor's growth hundreds of times, and decide whether there is any. A full layer can jam, since a step's products need their whole size in it, which can give a false lack of growth. Growth can be very sensitive to those sizes: making one residue 7% smaller cut one cycle's a hundredfold, and giving fragments that differ only in H their own sizes, in place of one, moved some onsets by over 200 K, in several functionals alike. Growth counts as the film's where it's near its composition, the precursor doesn't go on depositing with its residues, and no one foreign solid stays favoured, with over one atom a nm² of its foreign elements on the face, through all the doses (in unlimited growth, the precursor's) of the last cycle, or of most of the last ones where they swing. One usually is after some dose, so a real film may be impure. Growth doesn't count as self-limited where a longer dose of the precursor, or of a co-reactant with Al or Zn, was found to raise the deposit steeply, to several layers. All four functionals put every checked deposition from a halide, a carbonyl or RuO4 too far uphill, by about half of its enthalpy's mean size, so a lack of growth, or etching, may be false even where they agree. This model missed our pass mark against published processes (70% of each outcome right, and temperatures within 50 K, better than guessing their median and 75% in order). So did an earlier version, whose cases guided its changes. It ran at its own doses, on flat faces, and is fitted to no case, but wasn't built blind to any. Growth counted, self-limited or not, at any temperature that the paper tried, unless one foreign solid stayed favoured. The figures are rev-vdW-DF2's. Its new cases are too few for a pass. Of 6 processes that grew the metal, it grew it in 3, but all of those are just old cases with one more dose. In 6 that grew an oxide or a nitride, it grew no metal, but nothing else either. For 7 precursors, its temperatures of decomposition were a mean 219 K from the published ones (42% of the absolute temperature; +162 K with its sign), or 120 K (23%; +40 K) if their carbon can become graphite, against 85 K for guessing their median. Many of the published ones are only upper bounds, and one is disputed. On the old cases, which are no test of the changes, it grew the metal in 19 of the 24 that did (RPBE in 4, and rev-vdW-DF2 in 2 if every adsorbate crowds every other), and wrongly in 3 of the 11 that didn't. It was off by 78 K (16%; +58 K) in 18 lowest reported temperatures of growth, against 47 K for guessing, and by 267 K (50%; +255 K) in 8 of decomposition, or 126 K (24%; +37 K) with graphite, against 86 K. Temperatures outside 50 to 650 °C count as those ends, and without graphite 9 of the 15 precursors didn't decompose below 650 °C. Most of the processes that grew the metal burn the ligands of Ru, Rh or Ir, and none confirms the model's growth from a chloride, or of a silicide or an aluminide. The model also missed our pass mark on published processes for Co, Cu, Ni, Pt, W and four nitrides, with no silicide or aluminide among them. They were listed beforehand, but the model was then changed after runs on closely related cycles, and a few weren't calculated. In rev-vdW-DF2 it grew the metal in 13 of 15 that did (7 if every adsorbate crowds every other, and 4 in RPBE), though two of those were only a Cu precursor's own decomposition. The count stayed at 13 until more of nitrogen's steps were added, which made it 14, but that came after these results had been seen, so the gain is no test. It grew the metal in just 2 of 12 more that had been set aside as poorer tests. It grew a conducting nitride in 2 of 10 that did, and only from 450 °C. Of 28 that gave an oxide, another nitride or nothing, it wrongly grew the conductor in 11 (4 with that crowding), and nothing in 14. With O₂ or O₃ as the only co-reactant, all 12 processes of Co, Cu, Ni and W really gave oxides, but it gave the metal in 7. It was off by a mean 122 K (23% of the absolute temperature; +89 K with its sign) in 11 lowest reported temperatures of growth, most of all on the nitrides, against 79 K for guessing their median. In 11 temperatures of decomposition, many only bounds and none on Cu or Ni, it was off by 264 K (51%; +264 K), or 135 K (26%; +84 K) with graphite, against 66 K. Those figures count as 650 °C the 2 that didn't grow below that, and the 7 that didn't decompose (1 with graphite)."], "members": [{"member": "(CH3)2NNH2", "note": "In rev-vdW-DF2, if it is as volatile as RhI3, RhCl3's dose is over 10,000 times its vapour pressure at 50 to 575 °C, so it would probably just condense there. The model doesn't let it, so any growth there may be false. Growth counts as self-limited at 300 °C in r²SCAN+rVV10, though it's unlimited at a lower temperature. Only thresholds tell the two apart, so it may still rise in step with the dose.", "rev-vdW-DF2": 0.0, "r²SCAN+rVV10": 0.0, "optB88-vdW": 0.0, "RPBE": 0.0}, {"member": "(CH3)3CNH2", "note": "In rev-vdW-DF2, if it is as volatile as RhI3, RhCl3's dose is over 10,000 times its vapour pressure at 50 to 575 °C, so it would probably just condense there. The model doesn't let it, so any growth there may be false.", "rev-vdW-DF2": 0.0, "r²SCAN+rVV10": 0.0, "optB88-vdW": 0.0, "RPBE": 0.0}, {"member": "Al(CH3)3", "note": "With shared crowding, 25 K. At 275 °C rev-vdW-DF2 favours solid C after Al(CH3)3, by 1.16 eV an atom. The model keeps such atoms on top, for another dose to remove, so a real film may be less pure, or that solid. AlCl leaves as fast as its vapour pressure in the model allows at 300 to 400 °C in r²SCAN+rVV10. That rate is an upper bound, and the pressure can be several powers of ten off, so any etching, onset or end of growth there is unsure. In rev-vdW-DF2, if it is as volatile as RhI3, RhCl3's dose is over 10,000 times its vapour pressure at 50 to 575 °C, so it would probably just condense there. The model doesn't let it, so any growth there may be false. Such swings need the model's uniform layer, and may not be real. Near or below the simulated amounts of CHC*, DFT's layers rebuild the face or react, so their saturation is unsure, and a real face may go on reacting.", "RPBE": 0.0}, {"member": "AlH3(N(CH3)3)", "note": "With shared crowding, 25 K. No calculated solid limits how fast AlHCl2 can leave, so that volatility is assumed. That rate is an upper bound, and the pressure can be several powers of ten off, so any etching, onset or end of growth there is unsure. In rev-vdW-DF2, if it is as volatile as RhI3, RhCl3's dose is over 10,000 times its vapour pressure at 50 to 575 °C, so it would probably just condense there. The model doesn't let it, so any growth there may be false. At 75 and 175 to 200 °C in rev-vdW-DF2; 300 to 325 °C in r²SCAN+rVV10; 50, 100 and 150 to 175 °C in optB88-vdW the cycles don't settle, but swing, and their mean is given. Such swings need the model's uniform layer, and may not be real. Near or below the simulated amounts of AlCl*, DFT's layers rebuild the face or react, so their saturation is unsure, and a real face may go on reacting.", "rev-vdW-DF2": 0.0, "r²SCAN+rVV10": 0.0, "optB88-vdW": 0.0, "RPBE": 0.0}, {"member": "B2H6", "note": "With shared crowding, 50 K. The model keeps such atoms on top, for another dose to remove, so a real film may be less pure, or that solid. In rev-vdW-DF2, if it is as volatile as RhI3, RhCl3's dose is over 10,000 times its vapour pressure at 50 to 575 °C, so it would probably just condense there. The model doesn't let it, so any growth there may be false. Such swings need the model's uniform layer, and may not be real. Near or below the simulated amounts of B*, DFT's layers rebuild the face or react, so their saturation is unsure, and a real face may go on reacting.", "r²SCAN+rVV10": 200.0, "optB88-vdW": 250.0}, {"member": "CH3CH(CH3)OH", "note": "In rev-vdW-DF2, if it is as volatile as RhI3, RhCl3's dose is over 10,000 times its vapour pressure at 50 to 575 °C, so it would probably just condense there. The model doesn't let it, so any growth there may be false.", "rev-vdW-DF2": 0.0, "r²SCAN+rVV10": 0.0, "optB88-vdW": 0.0, "RPBE": 0.0}, {"member": "CH3CH2I and then H2", "note": "In rev-vdW-DF2, if it is as volatile as RhI3, RhCl3's dose is over 10,000 times its vapour pressure at 50 to 575 °C, so it would probably just condense there. The model doesn't let it, so any growth there may be false.", "rev-vdW-DF2": 175.0, "r²SCAN+rVV10": 200.0, "optB88-vdW": 200.0}, {"member": "CH3CH2OH", "note": "In rev-vdW-DF2, if it is as volatile as RhI3, RhCl3's dose is over 10,000 times its vapour pressure at 50 to 575 °C, so it would probably just condense there. The model doesn't let it, so any growth there may be false.", "rev-vdW-DF2": 0.0, "r²SCAN+rVV10": 0.0, "optB88-vdW": 0.0, "RPBE": 0.0}, {"member": "CH3OH", "note": "In rev-vdW-DF2, if it is as volatile as RhI3, RhCl3's dose is over 10,000 times its vapour pressure at 50 to 575 °C, so it would probably just condense there. The model doesn't let it, so any growth there may be false.", "rev-vdW-DF2": 0.0, "r²SCAN+rVV10": 0.0, "optB88-vdW": 0.0, "RPBE": 0.0}, {"member": "H2", "note": "In rev-vdW-DF2, if it is as volatile as RhI3, RhCl3's dose is over 10,000 times its vapour pressure at 50 to 575 °C, so it would probably just condense there. The model doesn't let it, so any growth there may be false.", "rev-vdW-DF2": 175.0, "r²SCAN+rVV10": 200.0, "optB88-vdW": 200.0}, {"member": "H2O", "note": "In rev-vdW-DF2, if it is as volatile as RhI3, RhCl3's dose is over 10,000 times its vapour pressure at 50 to 575 °C, so it would probably just condense there. The model doesn't let it, so any growth there may be false. ", "rev-vdW-DF2": 0.0, "r²SCAN+rVV10": 0.0, "optB88-vdW": 0.0, "RPBE": 0.0}, {"member": "HCHO", "note": "With shared crowding, 75 K. The model keeps such atoms on top, for another dose to remove, so a real film may be less pure, or that solid. In rev-vdW-DF2, if it is as volatile as RhI3, RhCl3's dose is over 10,000 times its vapour pressure at 50 to 575 °C, so it would probably just condense there. The model doesn't let it, so any growth there may be false.", "r²SCAN+rVV10": 150.0}, {"member": "HCOOH", "note": "With shared crowding, 0 K. In rev-vdW-DF2, if it is as volatile as RhI3, RhCl3's dose is over 10,000 times its vapour pressure at 50 to 575 °C, so it would probably just condense there. The model doesn't let it, so any growth there may be false.", "rev-vdW-DF2": 100.0, "r²SCAN+rVV10": 150.0, "optB88-vdW": 100.0, "RPBE": 0.0}, {"member": "HI and then H2", "note": "With shared crowding, 150 K. In rev-vdW-DF2, if it is as volatile as RhI3, RhCl3's dose is over 10,000 times its vapour pressure at 50 to 575 °C, so it would probably just condense there. The model doesn't let it, so any growth there may be false.", "rev-vdW-DF2": 200.0, "optB88-vdW": 200.0}, {"member": "N2H4", "note": "With shared crowding, 0 K. In rev-vdW-DF2, if it is as volatile as RhI3, RhCl3's dose is over 10,000 times its vapour pressure at 50 to 575 °C, so it would probably just condense there. The model doesn't let it, so any growth there may be false.", "r²SCAN+rVV10": 150.0, "optB88-vdW": 100.0, "RPBE": 0.0}, {"member": "NH3", "note": "Its outcome depends on steps whose tops weren't found. In rev-vdW-DF2, if it is as volatile as RhI3, RhCl3's dose is over 10,000 times its vapour pressure at 50 to 575 °C, so it would probably just condense there. The model doesn't let it, so any growth there may be false.", "rev-vdW-DF2": 0.0, "r²SCAN+rVV10": 0.0, "optB88-vdW": 0.0, "RPBE": 0.0}, {"member": "NH3 and then H2", "note": "In rev-vdW-DF2, if it is as volatile as RhI3, RhCl3's dose is over 10,000 times its vapour pressure at 50 to 575 °C, so it would probably just condense there. The model doesn't let it, so any growth there may be false.", "rev-vdW-DF2": 175.0, "r²SCAN+rVV10": 200.0, "optB88-vdW": 200.0}, {"member": "O2", "note": "RhO2 leaves as fast as its vapour pressure in the model allows at 350 to 400 °C in RPBE. That rate is an upper bound, and the pressure can be several powers of ten off, so any etching, onset or end of growth there is unsure. In rev-vdW-DF2, if it is as volatile as RhI3, RhCl3's dose is over 10,000 times its vapour pressure at 50 to 575 °C, so it would probably just condense there. The model doesn't let it, so any growth there may be false.", "rev-vdW-DF2": 0.0, "r²SCAN+rVV10": 0.0, "optB88-vdW": 0.0, "RPBE": 0.0}, {"member": "O2 and then CH3OH", "note": "RhO2 leaves as fast as its vapour pressure in the model allows at 350 to 400 °C in RPBE. That rate is an upper bound, and the pressure can be several powers of ten off, so any etching, onset or end of growth there is unsure. In rev-vdW-DF2, if it is as volatile as RhI3, RhCl3's dose is over 10,000 times its vapour pressure at 50 to 575 °C, so it would probably just condense there. The model doesn't let it, so any growth there may be false.", "rev-vdW-DF2": 0.0, "r²SCAN+rVV10": 0.0, "optB88-vdW": 0.0, "RPBE": 0.0}, {"member": "O2 and then H2", "note": "With shared crowding, 175 K. At 175 °C rev-vdW-DF2 favours solid RhO2 after O2, by 0.36 eV an atom. The model keeps such atoms on top, for another dose to remove, so a real film may be less pure, or that solid. RhO2 leaves as fast as its vapour pressure in the model allows at 350 to 400 °C in RPBE. That rate is an upper bound, and the pressure can be several powers of ten off, so any etching, onset or end of growth there is unsure. In rev-vdW-DF2, if it is as volatile as RhI3, RhCl3's dose is over 10,000 times its vapour pressure at 50 to 575 °C, so it would probably just condense there. The model doesn't let it, so any growth there may be false.", "rev-vdW-DF2": 200.0, "r²SCAN+rVV10": 175.0, "optB88-vdW": 175.0, "RPBE": 100.0}, {"member": "O2 and then NH3", "note": "RhO2 leaves as fast as its vapour pressure in the model allows at 350 to 400 °C in RPBE. That rate is an upper bound, and the pressure can be several powers of ten off, so any etching, onset or end of growth there is unsure. In rev-vdW-DF2, if it is as volatile as RhI3, RhCl3's dose is over 10,000 times its vapour pressure at 50 to 575 °C, so it would probably just condense there. The model doesn't let it, so any growth there may be false.", "rev-vdW-DF2": 0.0, "r²SCAN+rVV10": 0.0, "optB88-vdW": 0.0, "RPBE": 0.0}, {"member": "Si2H6", "note": "With shared crowding, 0 K. At 325 °C rev-vdW-DF2 favours solid Rh3Si4 after Si2H6, by 1.53 eV an atom. The model keeps such atoms on top, for another dose to remove, so a real film may be less pure, or that solid. In rev-vdW-DF2, if it is as volatile as RhI3, RhCl3's dose is over 10,000 times its vapour pressure at 50 to 575 °C, so it would probably just condense there. The model doesn't let it, so any growth there may be false. At 75 °C in rev-vdW-DF2; 100 °C in r²SCAN+rVV10; 50 °C in optB88-vdW the cycles don't settle, but swing, and their mean is given. Such swings need the model's uniform layer, and may not be real."}, {"member": "SiH4", "note": "With shared crowding, 0 K. At 325 °C rev-vdW-DF2 favours solid Si after SiH4, by 2.39 eV an atom. The model keeps such atoms on top, for another dose to remove, so a real film may be less pure, or that solid. In rev-vdW-DF2, if it is as volatile as RhI3, RhCl3's dose is over 10,000 times its vapour pressure at 50 to 575 °C, so it would probably just condense there. The model doesn't let it, so any growth there may be false. At 50 °C in optB88-vdW the cycles don't settle, but swing, and their mean is given. Such swings need the model's uniform layer, and may not be real."}, {"member": "Zn(C2H5)2", "note": "With shared crowding, 0 K. The model keeps such atoms on top, for another dose to remove, so a real film may be less pure, or that solid. That rate is an upper bound, and the pressure can be several powers of ten off, so any etching, onset or end of growth there is unsure. In rev-vdW-DF2, if it is as volatile as RhI3, RhCl3's dose is over 10,000 times its vapour pressure at 50 to 575 °C, so it would probably just condense there. The model doesn't let it, so any growth there may be false. At 75 °C in rev-vdW-DF2; 100 °C in r²SCAN+rVV10 the cycles don't settle, but swing, and their mean is given. Such swings need the model's uniform layer, and may not be real. Near or below the simulated amounts of CHC*, DFT's layers rebuild the face or react, so their saturation is unsure, and a real face may go on reacting.", "r²SCAN+rVV10": 0.0, "optB88-vdW": 25.0, "RPBE": 0.0}, {"member": "chd", "note": "In rev-vdW-DF2, if it is as volatile as RhI3, RhCl3's dose is over 10,000 times its vapour pressure at 50 to 575 °C, so it would probably just condense there. The model doesn't let it, so any growth there may be false. ", "rev-vdW-DF2": 0.0, "r²SCAN+rVV10": 0.0, "optB88-vdW": 0.0, "RPBE": 0.0}]}]}